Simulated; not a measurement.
{"material": "amorphous Si₆₀Mg₄₀ oxide", "family": "silicate, aluminate and oxynitride glasses", "design": {"Al": 0, "Mg": 40, "Sr": 0, "La": 0, "Y": 0, "Sc": 0, "Ta": 0, "Ti": 0, "nitrogen": 0}, "nominal_atomic_percent": {"Si": 23.08, "Mg": 15.38, "O": 61.54}, "method": "One small cell of this glass, which a learned potential quenched from the melt. r²SCAN in the DFT code relaxed the atoms without spin, in a cell whose volume the potential had set, and HSE06 was run on the result. A gap lies between a cell's highest filled and lowest empty levels at Γ, so tail and defect states count. The formation energy is from the elements' crystals and O₂ and N₂ molecules, with no correction. The quench is many orders of magnitude faster than any real melt's, and the glass has no hydrogen or pores, so a deposited film may be denser or lighter. This composition may crystallise or unmix when it is really melted.", "check_against_measurements": "None of these values has been checked against measurements.", "atoms_in_the_cell": {"Mg": 12, "O": 48, "Si": 18}, "shows_crystalline_order": false, "formation_energy_ev_per_atom": -2.912, "r2scan_gap_ev": 4.443, "hse06_gap_ev": 5.561, "relaxation": {"converged": true, "steps": 6, "energy_change_ev": -0.079, "largest_force_left_ev_per_angstrom": 0.023}, "structure_from_the_learned_potential": {"cubic_cell_side_angstrom": 10.113, "positions_angstrom": {"Mg": [[9.302, 7.487, 2.396], [4.201, 10.055, 2.232], [6.819, 4.882, 4.025], [4.544, 5.858, 0.901], [2.767, 8.131, 8.969], [5.047, 2.376, 4.814], [1.604, 2.706, 4.493], [7.047, 8.096, 9.924], [9.495, 7.797, 8.172], [0.966, 9.728, 3.132], [8.195, 2.308, 5.171], [3.543, 2.829, 1.946]], "O": [[9.43, 3.43, 1.873], [5.879, 9.274, 3.477], [0.291, 4.556, 4.11], [0.905, 1.586, 2.919], [0.985, 8.275, 1.829], [5.839, 6.489, 9.781], [8.009, 6.625, 8.57], [3.273, 5.28, 7.306], [5.626, 9.302, 0.954], [3.758, 4.141, 0.416], [7.23, 8.545, 5.511], [4.003, 6.161, 5.061], [2.886, 2.329, 8.756], [7.466, 0.765, 2.201], [6.62, 2.915, 0.917], [1.628, 3.006, 0.906], [5.77, 6.075, 7.192], [3.55, 9.803, 8.738], [6.597, 1.05, 5.334], [4.58, 9.508, 5.693], [2.86, 9.708, 3.687], [6.723, 4.124, 8.736], [8.597, 9.276, 9.25], [0.201, 0.779, 8.128], [5.327, 4.092, 5.609], [0.718, 4.941, 6.552], [10.06, 1.546, 5.563], [7.768, 8.237, 1.672], [3.07, 3.924, 3.598], [2.745, 6.491, 2.918], [1.312, 7.087, 8.05], [5.159, 5.377, 2.798], [9.223, 6.727, 5.558], [1.857, 9.846, 6.175], [3.24, 1.704, 5.201], [9.868, 1.119, 0.553], [1.492, 4.596, 8.995], [5.063, 1.834, 2.835], [0.537, 5.816, 1.705], [7.199, 3.018, 3.559], [9.556, 9.09, 6.53], [8.408, 5.72, 2.965], [2.849, 6.956, 0.424], [5.381, 1.716, 9.018], [8.306, 4.245, 5.626], [9.467, 8.786, 3.916], [7.985, 1.817, 8.972], [3.546, 1.127, 0.857]], "Si": [[8.828, 8.287, 5.29], [0.366, 2.219, 1.543], [1.706, 5.539, 7.697], [2.48, 3.559, 9.721], [3.151, 0.086, 5.215], [6.645, 2.643, 9.416], [9.689, 4.826, 2.623], [1.816, 6.913, 1.663], [3.863, 1.114, 9.369], [6.634, 5.758, 8.553], [4.606, 5.342, 6.339], [6.095, 9.647, 5.083], [6.765, 9.4, 2.081], [6.608, 2.158, 2.35], [9.131, 0.689, 9.271], [0.396, 0.366, 6.576], [3.752, 5.414, 3.629], [9.616, 5.132, 5.502]]}}, "structure_relaxed_by_dft": {"cubic_cell_side_angstrom": 10.113, "positions_angstrom": {"Mg": [[9.291, 7.495, 2.386], [4.205, 10.067, 2.22], [6.806, 4.871, 3.996], [4.556, 5.837, 0.887], [2.795, 8.116, 8.967], [5.038, 2.342, 4.872], [1.614, 2.732, 4.471], [7.017, 8.13, 9.896], [9.498, 7.783, 8.158], [0.96, 9.729, 3.124], [8.182, 2.314, 5.203], [3.612, 2.862, 1.941]], "O": [[9.442, 3.44, 1.851], [5.88, 9.255, 3.472], [0.277, 4.544, 4.112], [0.909, 1.587, 2.91], [0.974, 8.279, 1.808], [5.831, 6.506, 9.761], [8.001, 6.629, 8.539], [3.286, 5.245, 7.316], [5.626, 9.327, 0.951], [3.767, 4.141, 0.387], [7.229, 8.52, 5.508], [3.998, 6.169, 5.075], [2.865, 2.314, 8.749], [7.471, 0.75, 2.223], [6.593, 2.886, 0.939], [1.649, 3.011, 0.909], [5.766, 6.064, 7.186], [3.564, 9.799, 8.743], [6.607, 1.03, 5.332], [4.581, 9.53, 5.687], [2.855, 9.694, 3.683], [6.71, 4.129, 8.762], [8.62, 9.276, 9.245], [0.205, 0.806, 8.122], [5.323, 4.085, 5.587], [0.732, 4.923, 6.545], [10.051, 1.546, 5.562], [7.77, 8.241, 1.638], [3.049, 3.946, 3.589], [2.727, 6.511, 2.936], [1.333, 7.074, 8.037], [5.132, 5.38, 2.801], [9.24, 6.732, 5.579], [1.843, 9.842, 6.165], [3.214, 1.698, 5.206], [9.881, 1.106, 0.557], [1.49, 4.601, 9.002], [5.084, 1.835, 2.884], [0.526, 5.834, 1.728], [7.246, 3.023, 3.561], [9.537, 9.104, 6.542], [8.395, 5.724, 2.968], [2.855, 6.958, 0.435], [5.367, 1.731, 9.009], [8.297, 4.265, 5.647], [9.463, 8.775, 3.92], [7.976, 1.806, 9.002], [3.559, 1.158, 0.855]], "Si": [[8.833, 8.287, 5.299], [0.382, 2.23, 1.532], [1.716, 5.52, 7.695], [2.484, 3.551, 9.714], [3.141, 0.081, 5.207], [6.631, 2.641, 9.435], [9.682, 4.829, 2.626], [1.817, 6.915, 1.67], [3.856, 1.118, 9.367], [6.631, 5.76, 8.552], [4.608, 5.324, 6.33], [6.099, 9.634, 5.07], [6.769, 9.391, 2.077], [6.622, 2.141, 2.377], [9.139, 0.694, 9.269], [0.393, 0.374, 6.572], [3.73, 5.432, 3.638], [9.615, 5.132, 5.508]]}}, "run_times": ["a learned potential's quench at 7 K/ps in LAMMPS, 4 melts to a run, 4 runs (398 to 400 atoms): 2,809 to 3,095 s each on 4 vCPUs (AMD EPYC).", "a learned potential's quench of 6 small cells in LAMMPS (78 atoms): 199 s on 4 vCPUs (AMD EPYC).", "r²SCAN relaxation, 6 runs (78 atoms): 17 to 41 s each on 16 vCPUs (AMD EPYC, Intel Xeon).", "r²SCAN single point, 6 runs (78 atoms): 6 to 7 s each on 16 vCPUs (AMD EPYC).", "HSE06 single point, 6 runs (78 atoms): 12 to 29 s each on 16 vCPUs (AMD EPYC, Intel Xeon)."]}